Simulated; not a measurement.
{"film": "amorphous In–Ga–Zn oxide (In:Ga:Zn = 4:2:3)", "defect": "one H in an oxygen vacancy", "series": "Single H atoms in oxygen vacancies in amorphous In–Ga–Zn oxide (In:Ga:Zn = 4:2:3), from site to site", "method": "Plane-wave PAW DFT in our DFT code, at the one k-point (¼, ¼, ¼) and at the film's own fixed lattice. r²SCAN found the structures, with the middle of a smooth cutoff at 330 eV in the searches and then at 540 eV. HSE06, DD-PBE0 and HISS are single points at those structures, at 510 eV. DD-PBE0 has 1/ε∞ = 0.267 of exact exchange, by the film's calculated ε∞, and HISS is a double range-separated hybrid. An even number of electrons was relaxed without spin, and then tested for a lower magnetic state in r²SCAN, but in the hybrids only at saddles with a narrow gap. \"HSE06, relaxed\" is no single point, but has each structure converged again in HSE06. At each charge DFT relaxed starting structures about the site, and for a full shell that stayed there a learned potential proposed more. The lowest form at the site was taken, which needn't be the lowest in the cell. Where hops were searched, it then settled, step by step, into any lower minimum that it reaches with its electrons kept, either over less than 0.2 eV or, if that minimum is no hop away, by a way no higher than its lowest hop. Values are for the settled form unless they say otherwise. Only forms with the H on metal were searched, and a hydroxyl beside trapped electrons may lie lower. Further electrons count as the defect's if a metal within 4.2 Å of the H has a good share of them, so their trap may be a new bond beside it. Some starts at −1 moved metals or an O by 1 to 3 Å to make room for one, and how fast such a form arises is unknown. The learned potential followed up only the first round of those starts, and only where that gave a new or lower form. A hop moves an O or H by over 1.5 Å to another site, or changes what an H is bonded to. It keeps any trapped electrons at every minimum and saddle on its way, and in r²SCAN has a barrier back of at least 0.15 eV. Its barrier is r²SCAN's highest saddle over the start, with no zero-point energy or correction for images. Where it has several, those within 0.1 eV of that one were tested too, and some lower ones, as where its prefactor is large. Its rate adds the waiting time over any of them that lengthens the wait by a quarter or more in some method. An untested one may still be the slowest. A rate is along that one way, and counts no time in any minimum but the start. A hop's end may fall further. A single hop may be undone, so these aren't the activation energies of diffusion. Climbing-image nudged elastic bands (NEBs) ran towards the likeliest neighbouring minima. A saddle was sought at each hump, and any that converged was relaxed down both sides, until saddles, or NEBs with no hump, joined the two ends, or a few rounds had run. The lowest hops found are given, with each sort of end in turn. Rates are from harmonic transition-state theory with quantum modes and no thermal expansion, times Skodje and Truhlar's tunnelling factor for a parabolic barrier. A prefactor is one saddle's rate divided by exp(−barrier/kT), so it includes the zero-point energy, which the barrier leaves out. Every method's rate has r²SCAN's prefactor, in which any other mode within 15 cm⁻¹ of zero counts as 15. The modes are the whole cell's, at the lower cutoff. Structures and charges are r²SCAN's. In, Ga and Zn count as bonded to O within 2.65, 2.35 and 2.5 Å, and to H within 2.45, 2.2 and 2.25. A bond to O is broken or made if it passes that by 0.15 Å on both sides. Coordinates are in Å from the O, the vacant site, the H or the middle of two H.", "film's_making": "The film is modelled by 6 cubic, periodic and stoichiometric cells of 168 atoms, with no surface and no hydrogen of their own. A learned potential cooled each from a melt, at 10 K/ps from 1,900 to 700 K, at no pressure. 2 more of this film's cells were dropped for beginning to crystallise. r²SCAN relaxed the cells to zero pressure, though a cube keeps a shear stress of about 1 GPa, and aged them: it put a vacancy (neutral, and +2) or a proton at each O, or a hydride beside each metal atom, relaxed, undid that and relaxed again, and kept any form that was over 0.04 eV lower with no O–O or metal–metal bond. A wider search can still find lower ones. A sputtered or ALD film isn't made so, and its structure may differ.", "known_errors": "At 34 sites r²SCAN's search was repeated with twice the effort and another seed. Of their 50 lowest barriers, 37 stayed within 0.05 eV. The rest moved by a median of 24%, and three several-fold, mostly as the defect began in another form. At the full cutoff and with opposite finite differences, 12 hops' r²SCAN prefactors moved by 0.08 of a decade (root mean square; 20%), but the harmonic approximation itself wasn't tested. Converged again in cells eight times as large, in r²SCAN at the lower cutoff, 61 barriers moved by 0.10 eV (root mean square; 12% of their mean), and most where the defect rearranges the film widely. Nine more had saddles whose filled level lay over r²SCAN's conduction edge or within 0.3 eV of it, and at least four of those ionised. Even with their electrons kept at the defect, the nine fell by 25% on average (17% in HSE06 at those structures), and two by over 75%. At the same structures, 31 r²SCAN barriers differed in VASP by 0.05 eV (root mean square; 6%). Against the RPA at the same structures, 36 barriers of defects with H were on average 12% lower in r²SCAN, and 7 to 8% in HSE06 and DD-PBE0, while HISS's scattered by 12%. For 24 of bare vacancies, the root mean square difference was 5% in HSE06 and DD-PBE0, 10% in r²SCAN and 14% in HISS.", "lab_check": "We found no measured barrier or rate that is known to be this defect's, so these values are unchecked. Models of films' anneals and transistors' drift that were built on like calculations have missed their tests against measurements.", "cell": {"atoms": "In32 Ga16 Zn24 O96", "side_Å": 12.91, "film's_density_g/cm³": 6.04}, "site": "cell 5, site 96 (In2Ga), an O that was chosen at random, apart from its cell's others", "charges": [{"charge": "+1", "start": {"vacant_O_site_in_the_perfect_film": {"its_metals_(and_how_many_O_each_has)": "Ga at 1.85 Å (4 O), In at 2.09 Å (6 O), In at 2.14 Å (6 O)", "Bader_charge_e": -1.31, "electron's_potential_energy_over_the_mean_at_O_eV": 0.22}, "hydrogen_is": "H on metal", "hydrogen": [{"nearest_O_Å": 2.653, "its_metals": "Ga at 1.73 Å (4 O), In at 1.97 Å (5 O)", "Bader_charge_e": -0.5}]}, "search": "36 relaxations at neighbouring places, 20 NEBs and 26 saddles", "ionising": "It can give electrons to the conduction band, as it becomes a hydroxyl. In r²SCAN the lowest such way found has its top 1.55 eV over the start. That is only an upper bound, and has no rate, since the band lies well over its true edge at this k-point.", "hops": [{"hop": "H moves among the metals", "saddles_on_the_way": 2, "H_moves_Å": [3.29], "film's_change": {"furthest_move": "Ga by 0.72 Å", "move_over_0.5_Å": "1 Ga", "bonds_made": "1 Ga–O"}, "saddle": {"its_unstable_mode_moves_most": "O", "hydrogen": [{"nearest_O_Å": 2.437, "its_metals": "Ga at 1.65 Å (4 O), Zn at 2.01 Å (4 O)", "Bader_charge_e": -0.44}], "moving_O's_metals": "Ga at 1.87 Å (4 O), Zn at 1.90 Å (5 O), Zn at 2.00 Å (5 O), In at 2.56 Å (6 O)", "atoms_within_3.5_Å_of_the_moving_O_xyz": "O 0.00 0.00 0.00; Ga -1.23 0.91 -1.08; Zn 1.54 0.19 1.09; Zn -0.54 -1.89 0.35; H -2.30 1.09 0.16; In 1.50 -0.62 -1.98; O -0.31 0.24 -2.56; O -1.52 -1.33 1.93; O 0.79 -2.44 -1.17; O 2.85 -0.51 -0.43; O 1.83 2.20 0.81; In -1.46 0.58 2.53; O 0.55 1.00 2.81; O -0.82 2.68 -1.48; O -2.03 -2.62 -0.78", "imaginary_wavenumber_cm⁻¹": 81}, "end": {"hydrogen_is": "H on metal", "hydrogen": [{"nearest_O_Å": 2.337, "its_metals": "Ga at 1.65 Å (4 O), Zn at 1.79 Å (4 O)", "Bader_charge_e": -0.42}]}, "end_over_the_start_eV": {"r²SCAN": 1.21, "HSE06": 1.28, "DD-PBE0": 1.3, "HISS": 1.43, "HSE06, relaxed": 1.28}, "barrier_eV": {"r²SCAN": 1.44, "HSE06": 1.47, "DD-PBE0": 1.48, "HISS": 1.55, "HSE06, relaxed": 1.46}, "barrier's_range_across_methods": {"eV": 0.11, "percent_of_their_mean": 7}, "zero-point_change_eV": -0.03, "rates": {"100 °C": {"prefactor_THz": 55.0, "log10_of_the_rate_per_second": {"r²SCAN": -5.7, "HSE06": -6.1, "DD-PBE0": -6.2, "HISS": -7.2, "HSE06, relaxed": -6.0}, "range_in_decades": 1.5, "H's_rate_over_D's": 1.0}, "250 °C": {"prefactor_THz": 54.0, "log10_of_the_rate_per_second": {"r²SCAN": -0.1, "HSE06": -0.4, "DD-PBE0": -0.5, "HISS": -1.2, "HSE06, relaxed": -0.3}, "range_in_decades": 1.1, "H's_rate_over_D's": 1.0}, "400 °C": {"prefactor_THz": 54.0, "log10_of_the_rate_per_second": {"r²SCAN": 3.0, "HSE06": 2.8, "DD-PBE0": 2.7, "HISS": 2.1, "HSE06, relaxed": 2.8}, "range_in_decades": 0.8, "H's_rate_over_D's": 1.0}}}, {"hop": "from H on metal to a hydroxyl", "saddles_on_the_way": 2, "H_moves_Å": [1.93], "film's_change": {"furthest_move": "In by 0.62 Å", "move_over_0.5_Å": "1 In and 1 O", "bonds_broken": "1 In–O and 2 Ga–O", "bonds_made": "2 In–O"}, "saddle": {"its_unstable_mode_moves_most": "H", "hydrogen": [{"nearest_O_Å": 1.435, "next_O_Å": 2.5, "between_those_O_Å": 2.84, "nearest_O's_metals": "Zn at 2.00 Å (5 O), In at 2.11 Å (5 O), In at 2.18 Å (6 O)", "its_metals": "Ga at 1.74 Å (3 O)", "Bader_charge_e": -0.04}], "atoms_within_3.5_Å_of_the_moving_H_xyz": "H 0.00 0.00 0.00; O 1.13 -0.54 -0.69; Ga 0.33 0.16 1.70; In 0.65 0.75 -2.29; O 0.41 -1.70 1.80; In -1.89 1.66 0.27; O 1.79 1.35 1.32; O -0.36 2.32 -1.18; Zn 1.05 -2.48 -0.18; O -0.97 -2.47 -0.77; Ga 1.06 2.71 0.11; O -1.26 -0.02 -2.69; In -1.71 -2.23 1.32; In 3.13 0.06 -0.08; O 2.25 1.88 -1.25; Ga -1.51 -1.80 -2.40; O -0.31 3.06 1.52; O -0.21 0.79 3.34", "imaginary_wavenumber_cm⁻¹": 1345}, "end": {"hydrogen_is": "a hydroxyl", "hydrogen": [{"nearest_O_Å": 0.975, "next_O_Å": 2.27, "between_those_O_Å": 2.86, "nearest_O's_metals": "Zn at 2.12 Å (5 O), In at 2.18 Å (5 O), In at 2.22 Å (6 O)", "Bader_charge_e": 0.53}], "trapped_electrons": {"of_the_highest_filled_level": "Ga with 3 O has 17% (and gains 0.69 e), In with 5 O has 14% (and gains 0.49 e)", "closest_of_those_metals": "Ga–In at 2.79 Å, against 3.42 in the perfect film"}}, "end_over_the_start_eV": {"r²SCAN": 0.56, "HSE06": 0.45, "DD-PBE0": 0.46, "HISS": 0.57, "HSE06, relaxed": 0.42}, "barrier_eV": {"r²SCAN": 1.47, "HSE06": 1.51, "DD-PBE0": 1.54, "HISS": 1.73, "HSE06, relaxed": 1.5}, "barrier's_range_across_methods": {"eV": 0.27, "percent_of_their_mean": 17}, "zero-point_change_eV": -0.05, "rates": {"100 °C": {"prefactor_THz": 620.0, "log10_of_the_rate_per_second": {"r²SCAN": -5.1, "HSE06": -5.6, "DD-PBE0": -6.0, "HISS": -8.6, "HSE06, relaxed": -5.4}, "range_in_decades": 3.6, "H's_rate_over_D's": 4.0}, "250 °C": {"prefactor_THz": 210.0, "log10_of_the_rate_per_second": {"r²SCAN": 0.2, "HSE06": -0.2, "DD-PBE0": -0.5, "HISS": -2.4, "HSE06, relaxed": -0.1}, "range_in_decades": 2.6, "H's_rate_over_D's": 2.1}, "400 °C": {"prefactor_THz": 140.0, "log10_of_the_rate_per_second": {"r²SCAN": 3.2, "HSE06": 2.9, "DD-PBE0": 2.6, "HISS": 1.2, "HSE06, relaxed": 3.0}, "range_in_decades": 2.0, "H's_rate_over_D's": 1.8}}}, {"hop": "from H on metal to a hydroxyl", "saddles_on_the_way": 2, "H_moves_Å": [2.16], "film's_change": {"furthest_move": "In by 0.66 Å", "move_over_0.5_Å": "1 In and 1 O", "bonds_broken": "1 In–O, 2 Ga–O and 2 Zn–O", "bonds_made": "2 In–O"}, "saddle": {"its_unstable_mode_moves_most": "H", "hydrogen": [{"nearest_O_Å": 1.456, "its_metals": "Ga at 2.01 Å (4 O), In at 2.26 Å (5 O), In at 2.43 Å (5 O)", "Bader_charge_e": -0.05}], "atoms_within_3.5_Å_of_the_moving_H_xyz": "H 0.00 0.00 0.00; O -0.12 -1.32 -0.61; Ga 1.36 0.50 1.39; In -0.91 2.06 0.24; O 2.32 -0.13 -0.56; In -0.77 -1.84 1.39; O 1.37 -1.32 1.76; Ga -0.61 -1.26 -2.39; O -2.45 0.98 -0.94; O -0.19 0.45 -2.86; Zn 2.11 -2.02 -0.07; In 1.71 1.05 -2.18; O 0.67 2.69 -1.20; O -2.81 -1.38 1.28; O -2.24 1.69 1.89; O 0.78 1.18 3.08", "imaginary_wavenumber_cm⁻¹": 1360}, "end": {"hydrogen_is": "a hydroxyl", "hydrogen": [{"nearest_O_Å": 0.986, "next_O_Å": 1.79, "between_those_O_Å": 2.73, "nearest_O's_metals": "Ga at 1.87 Å (4 O), In at 2.26 Å (5 O)", "Bader_charge_e": 0.6}], "trapped_electrons": {"of_the_highest_filled_level": "Ga with 3 O has 19% (and gains 0.64 e), In with 5 O has 16% (and gains 0.50 e)", "closest_of_those_metals": "Ga–In at 2.76 Å, against 3.42 in the perfect film"}}, "end_over_the_start_eV": {"r²SCAN": 0.46, "HSE06": 0.29, "DD-PBE0": 0.3, "HISS": 0.34, "HSE06, relaxed": 0.27}, "barrier_eV": {"r²SCAN": 1.6, "HSE06": 1.57, "DD-PBE0": 1.6, "HISS": 1.73, "HSE06, relaxed": 1.57}, "barrier's_range_across_methods": {"eV": 0.17, "percent_of_their_mean": 10}, "zero-point_change_eV": -0.04, "rates": {"100 °C": {"prefactor_THz": 340.0, "log10_of_the_rate_per_second": {"r²SCAN": -7.0, "HSE06": -6.7, "DD-PBE0": -7.0, "HISS": -8.9, "HSE06, relaxed": -6.6}, "range_in_decades": 2.3, "H's_rate_over_D's": 4.9}, "250 °C": {"prefactor_THz": 110.0, "log10_of_the_rate_per_second": {"r²SCAN": -1.4, "HSE06": -1.1, "DD-PBE0": -1.4, "HISS": -2.7, "HSE06, relaxed": -1.1}, "range_in_decades": 1.6, "H's_rate_over_D's": 2.3}, "400 °C": {"prefactor_THz": 73.0, "log10_of_the_rate_per_second": {"r²SCAN": 1.9, "HSE06": 2.1, "DD-PBE0": 1.9, "HISS": 0.9, "HSE06, relaxed": 2.1}, "range_in_decades": 1.2, "H's_rate_over_D's": 1.9}}}]}], "note_on_the_runs": "A run of rough relaxations has up to four, with the time of all and the steps of the longest.", "run_times": ["rough r²SCAN relaxations of a search, in our DFT code, 9 runs (168 atoms): 315 to 565 s each on 8 vCPUs (AMD EPYC).", "rough r²SCAN bands, with their saddles and descents, in our DFT code, 20 runs (168 atoms): 334 to 2,782 s each on 8 vCPUs (AMD EPYC).", "r²SCAN saddle search and single point, in our DFT code, 4 runs (168 atoms): 252 to 413 s each on 8 vCPUs (AMD EPYC).", "single points in HSE06, DD-PBE0, HISS, with the search for lower states, in our DFT code, 6 runs (168 atoms): 48 to 68 s each on one H200.", "HSE06 saddle search and single point, in our DFT code, 3 runs (168 atoms): 28 to 30 s each on one H200.", "r²SCAN relaxation and single point, in our DFT code, 3 runs (168 atoms): 235 to 281 s each on 8 vCPUs (AMD EPYC).", "HSE06 relaxation and single point, in our DFT code, 3 runs (168 atoms): 23 to 29 s each on one H200.", "the whole cell's rough r²SCAN force constants, by finite differences, in our DFT code, 4 runs (168 atoms): 157 to 201 s each on one H200."]}